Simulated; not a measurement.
{"material": "amorphous Al₅₀Si₂₅Y₂₅ oxide", "family": "silicate, aluminate and oxynitride glasses", "design": {"Al": 50, "Mg": 0, "Sr": 0, "La": 0, "Y": 25, "Sc": 0, "Ta": 0, "Ti": 0, "nitrogen": 0}, "nominal_atomic_percent": {"Al": 19.05, "Si": 9.52, "Y": 9.52, "O": 61.91}, "method": "One small cell of this glass, which a learned potential quenched from the melt. r²SCAN in the DFT code relaxed the atoms without spin, in a cell whose volume the potential had set, and HSE06 was run on the result. A gap lies between a cell's highest filled and lowest empty levels at Γ, so tail and defect states count. The formation energy is from the elements' crystals and O₂ and N₂ molecules, with no correction. The quench is many orders of magnitude faster than any real melt's, and the glass has no hydrogen or pores, so a deposited film may be denser or lighter. This composition may crystallise or unmix when it is really melted.", "check_against_measurements": "None of these values has been checked against measurements.", "atoms_in_the_cell": {"Al": 15, "O": 49, "Si": 8, "Y": 7}, "shows_crystalline_order": false, "formation_energy_ev_per_atom": -3.248, "r2scan_gap_ev": 4.247, "hse06_gap_ev": 5.336, "relaxation": {"converged": true, "steps": 6, "energy_change_ev": -0.076, "largest_force_left_ev_per_angstrom": 0.012}, "structure_from_the_learned_potential": {"cubic_cell_side_angstrom": 10.042, "positions_angstrom": {"Al": [[6.323, 6.911, 6.101], [7.322, 4.093, 2.125], [8.75, 2.59, 3.68], [5.0, 4.676, 0.112], [0.441, 5.107, 2.488], [7.854, 6.779, 3.506], [8.061, 1.828, 6.693], [0.754, 1.611, 5.202], [2.185, 2.908, 7.722], [8.221, 2.431, 9.847], [2.223, 4.361, 5.109], [0.117, 0.806, 8.237], [0.67, 1.86, 1.728], [5.274, 1.814, 8.427], [5.888, 9.897, 6.192]], "O": [[9.047, 4.163, 2.96], [8.957, 2.45, 5.374], [3.744, 2.305, 7.094], [5.473, 8.326, 5.505], [4.616, 7.31, 2.693], [5.022, 1.0, 5.169], [0.977, 5.865, 0.837], [5.798, 6.199, 9.811], [1.411, 3.114, 6.109], [3.748, 3.43, 4.676], [0.307, 0.526, 6.525], [0.659, 7.257, 7.3], [3.41, 4.929, 0.84], [1.898, 4.944, 3.514], [2.509, 1.058, 4.93], [7.901, 3.982, 0.475], [6.625, 7.473, 7.782], [6.726, 5.475, 3.093], [7.847, 6.999, 5.257], [2.994, 8.268, 6.417], [9.689, 8.964, 4.214], [1.678, 1.476, 8.758], [7.213, 8.171, 2.541], [0.276, 1.762, 3.437], [9.292, 1.374, 0.773], [8.944, 2.1, 8.229], [8.402, 7.133, 9.711], [9.614, 6.654, 3.039], [4.074, 1.584, 9.809], [5.017, 9.826, 2.8], [5.461, 3.806, 1.599], [9.569, 9.346, 8.818], [7.593, 0.163, 6.368], [5.225, 0.125, 7.798], [6.673, 1.547, 9.733], [7.481, 5.041, 8.084], [5.79, 8.885, 0.563], [1.121, 3.538, 1.351], [5.164, 3.801, 8.641], [5.658, 5.266, 6.271], [2.546, 5.646, 6.171], [7.227, 2.366, 2.844], [1.881, 4.15, 8.857], [6.537, 2.697, 7.038], [2.855, 6.831, 8.573], [0.051, 8.667, 1.49], [2.697, 9.251, 9.614], [1.942, 8.039, 3.282], [2.143, 1.04, 1.376]], "Si": [[7.194, 6.42, 8.956], [2.666, 0.771, 9.939], [0.374, 8.172, 3.026], [5.627, 8.446, 2.15], [2.264, 6.963, 7.032], [3.778, 1.972, 5.455], [1.893, 4.59, 0.344], [6.2, 4.266, 7.411]], "Y": [[9.222, 8.597, 6.263], [0.891, 7.691, 9.588], [5.525, 1.538, 1.609], [4.333, 5.174, 3.036], [3.513, 8.975, 4.376], [8.206, 9.213, 0.537], [4.545, 8.287, 8.768]]}}, "structure_relaxed_by_dft": {"cubic_cell_side_angstrom": 10.042, "positions_angstrom": {"Al": [[6.347, 6.925, 6.11], [7.315, 4.087, 2.124], [8.752, 2.585, 3.663], [5.008, 4.666, 0.111], [0.428, 5.118, 2.484], [7.851, 6.764, 3.509], [8.063, 1.839, 6.687], [0.737, 1.605, 5.202], [2.171, 2.922, 7.717], [8.214, 2.461, 9.849], [2.209, 4.364, 5.112], [0.107, 0.807, 8.234], [0.672, 1.85, 1.716], [5.274, 1.809, 8.442], [5.898, 9.903, 6.192]], "O": [[9.038, 4.153, 2.93], [8.957, 2.451, 5.361], [3.726, 2.303, 7.097], [5.502, 8.335, 5.494], [4.626, 7.281, 2.67], [5.013, 1.004, 5.182], [0.981, 5.861, 0.845], [5.801, 6.189, 9.811], [1.397, 3.116, 6.106], [3.74, 3.423, 4.668], [0.313, 0.518, 6.528], [0.69, 7.284, 7.284], [3.414, 4.924, 0.833], [1.874, 4.944, 3.521], [2.497, 1.051, 4.929], [7.873, 3.999, 0.477], [6.638, 7.483, 7.796], [6.717, 5.458, 3.104], [7.862, 6.997, 5.255], [3.064, 8.243, 6.455], [9.685, 9.004, 4.2], [1.658, 1.498, 8.77], [7.214, 8.148, 2.533], [0.284, 1.771, 3.429], [9.28, 1.395, 0.772], [8.932, 2.099, 8.228], [8.407, 7.115, 9.732], [9.615, 6.663, 3.052], [4.071, 1.574, 9.815], [5.023, 9.798, 2.816], [5.454, 3.801, 1.607], [9.568, 9.346, 8.818], [7.598, 0.178, 6.369], [5.236, 0.131, 7.801], [6.666, 1.563, 9.75], [7.478, 5.052, 8.073], [5.802, 8.907, 0.573], [1.133, 3.525, 1.34], [5.177, 3.793, 8.642], [5.65, 5.29, 6.281], [2.566, 5.643, 6.171], [7.234, 2.346, 2.82], [1.893, 4.162, 8.856], [6.54, 2.713, 7.021], [2.85, 6.819, 8.591], [0.059, 8.673, 1.495], [2.692, 9.255, 9.576], [1.934, 8.038, 3.32], [2.131, 0.999, 1.37]], "Si": [[7.202, 6.417, 8.961], [2.657, 0.774, 9.927], [0.372, 8.175, 3.029], [5.634, 8.434, 2.151], [2.283, 6.96, 7.046], [3.761, 1.969, 5.456], [1.887, 4.588, 0.349], [6.202, 4.276, 7.405]], "Y": [[9.227, 8.586, 6.24], [0.892, 7.684, 9.57], [5.512, 1.523, 1.628], [4.325, 5.175, 3.015], [3.496, 8.988, 4.404], [8.21, 9.219, 0.541], [4.536, 8.28, 8.76]]}}, "run_times": ["a learned potential's quench at 7 K/ps in LAMMPS, 4 melts to a run, 4 runs (399 atoms): 3,220 to 3,282 s each on 4 vCPUs (AMD EPYC).", "a learned potential's quench of 6 small cells in LAMMPS (79 atoms): 256 s on 4 vCPUs (AMD EPYC).", "r²SCAN relaxation, 6 runs (76 to 81 atoms): 17 to 23 s each on 16 vCPUs (AMD EPYC).", "r²SCAN single point, 6 runs (76 to 81 atoms): 6 to 8 s each on 16 vCPUs (AMD EPYC).", "HSE06 single point, 6 runs (76 to 81 atoms): 11 to 29 s each on 16 vCPUs (AMD EPYC)."]}